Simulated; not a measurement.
{"series": "A film of polar (Pca2₁) Hf₀.₅Zr₀.₅O₂ (001), 8 cation planes thick, at the polar bulk's lattice, between Ag(111) electrodes, polarised upwards, with one O moved from the film's outermost layer into the electrode", "what_changes": "the defect's depth, from the bottom", "about": "These values are gathered from the members' own records, and the series may have further members that aren't given here. A pair of members is compared in the methods that have both. The methods disagree on it if two put it in opposite orders, each by more than any stated margin, and it's otherwise too close to tell if one is within that margin. Signs are counted likewise. A percentage is null where the mean size is within the margin. Agreement between methods doesn't show that they're right.", "quantities": [{"quantity": "the energy to make the defect, in eV", "methods_and_checks": ["Each is a shorted, periodic stack at 0 K, relaxed in r²SCAN+rVV10 in VASP from one domain, with interfaces that the learned potential PET-MAD proposed. The other methods are single points on that structure. The electrodes are strained onto the film, by amounts and in cells that can differ between members. An alloy is one ordered arrangement. A stack with an electrode of pure Fe, Co or Ni has collinear spin, and any other has no spin, even if it's magnetic. A defect can trade electrons with the electrodes, and a charged one is then a sheet of charge, which can cost more than a dilute one would. Against measurements of which electrode takes more oxygen from Hf₀.₅Zr₀.₅O₂, three of four pairs are in the right order, which just misses our mark. TiN rightly comes before RuO₂, Mo and Pt, but W wrongly comes after Pt, by 0.3 eV (9%). Faces of nearly the same energy can have very different barriers, and the search can miss a lower one. Between HfO₂, Hf₀.₅Zr₀.₅O₂ and ZrO₂ on one electrode, beyond the usual shift between those films, 30% of the barriers differed by over 0.25 eV (14% of their mean), and the worst by 2.5 eV, which can reverse the change on switching. So such a difference may come from the face that was found, and not from the film or electrode."], "members": [{"member": "at the bottom face", "note": "There is one in 79 Å², and the emptied site is -1.8 Å above the bottom cation plane and the atom is -4.0 Å above the bottom cation plane.", "r²SCAN+rVV10": 3.25, "PBEsol": 3.08, "LDA": 2.83, "RPBE": 3.81}, {"member": "at the top face", "note": "There is one in 79 Å², and the emptied site is 17.7 Å above the bottom cation plane and the atom is 21.0 Å above the bottom cation plane. It has doubts on a distorted electrode and a change in the film itself.", "r²SCAN+rVV10": 4.42, "PBEsol": 4.11, "LDA": 3.82, "RPBE": 4.88}], "agreement": {"margin": 0.05, "all methods": {"on_each_member's_sign": {"agree": 2, "disagree": 0}, "on_each_pair's_order": {"agree": 1, "disagree": 0}}, "PBEsol against r²SCAN+rVV10": {"on_each_member's_sign": {"agree": 2, "disagree": 0}, "on_each_pair's_order": {"agree": 1, "disagree": 0}, "mean_difference": -0.24, "mean_absolute_difference_as_percent_of_the_mean_size": 6.3, "mean_absolute_difference_in_changes_between_members_as_percent_of_their_mean_size": 12.0}, "LDA against r²SCAN+rVV10": {"on_each_member's_sign": {"agree": 2, "disagree": 0}, "on_each_pair's_order": {"agree": 1, "disagree": 0}, "mean_difference": -0.51, "mean_absolute_difference_as_percent_of_the_mean_size": 13.3, "mean_absolute_difference_in_changes_between_members_as_percent_of_their_mean_size": 15.4}, "RPBE against r²SCAN+rVV10": {"on_each_member's_sign": {"agree": 2, "disagree": 0}, "on_each_pair's_order": {"agree": 1, "disagree": 0}, "mean_difference": 0.51, "mean_absolute_difference_as_percent_of_the_mean_size": 13.3, "mean_absolute_difference_in_changes_between_members_as_percent_of_their_mean_size": 8.5}}}]}